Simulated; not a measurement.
{"material": "P4₂/mnm MnO₂(100) on P-3m1 Mg₃Sb₂(10-11)", "family": "junctions of semiconductors and insulators", "design": {"substrate": "Mg3Sb2", "film": "MnO2", "fit": 1}, "method": "One abrupt interface between two stoichiometric slabs in vacuum, at 0 K, with the film strained to the substrate. Indices are on the axes of each space group's standard setting. Each crystal was relaxed beforehand in r²SCAN+rVV10 in VASP. The learned potential PET-MAD ranked its faces and endings, and with D3 chose the arrangement, and but for magnetic metals and some other magnets set the film's thinning and inner displacements and each slab's far face, which DFT holds as they are. r²SCAN+rVV10 in our DFT code (PAW, 480 eV, dipole correction) relaxed up to 6 Å on each side of the interface, and the same atoms of each slab alone, for up to three pairs of endings. The values are those of the pair with the highest work of separation less the cost of its two cuts, which is the potential's less what the bare slabs gain in DFT. Band edges are those of the unstrained bulk crystals in HSE06, plus any spin–orbit shift from r²SCAN in VASP, lined up by the atoms' potentials in each slab's middle, and followed to the interface along any field there.", "check_against_measurements": {"summary": "The valence offsets were compared with published measurements on 103 pairs, whatever face was measured, and the conduction offsets on 40, many of them derived from measured gaps. They were 0.91 and 0.93 eV off (root mean square). Half of the valence offsets were within 0.38 eV, but 19 missed by over 1 eV, and the worst by 3.9 eV. Sorted afterwards, those with a face that is said to be made neutral by a partly filled plane, or with a warning of a field, did no better than predicting no change, and those with a gap of over 6 eV were about 1.2 eV off. The work and the dipole are unchecked. About a fifth of the library was added after this comparison: most of its magnets, ordered alloys and semimetals, every crystal of over 24 atoms, and those with Pr, Nd or a noble gas.", "properties": {"valence offset": {"bar": "missed, with a mean error in a change of 0.92 eV, against a bar of 0.35 and 1.76 for predicting no change", "least_change_taken_as_resolved": "0.95 eV"}, "conduction offset": {"bar": "missed, with a mean error in a change of 0.70 eV, against a bar of 0.35 and 1.42 for predicting no change", "least_change_taken_as_resolved": "0.95 eV"}}}, "warnings": ["HSE06 can miss a magnet's gap by over 1 eV. It makes those of iron(III)'s and chromium(III)'s oxides too wide, and those of manganese(II)'s compounds too narrow.", "Nothing tests how far the two crystals would react in time, or whether this interface could be grown. Other faces, endings or oxygen contents can give very different values."], "caution": "Some of these results are doubtful; see the notes after them.", "substrate": {"formula": "Mg3Sb2", "space_group": "P-3m1", "lattice_lengths_A": [4.559, 4.559, 7.203], "face": "(10-11)", "cells_in_the_ending": 1, "outer_planes_before_relaxing": "Mg, Sb at 0.7 Å, Mg at 1.0 Å, Sb at 1.4 Å", "on_the_relaxed_bare_face": "each element's outermost atom lies at a depth of 0.0 Å for Mg and 0.4 Å for Sb", "hse06_gap_eV": 0.52, "r2scan_rvv10_gap_without_spin_orbit_coupling_eV": 0.54, "spin_orbit_coupling_included": true, "bare_ionisation_energy_eV": 3.75, "bare_electron_affinity_eV": 3.23}, "film": {"formula": "MnO2", "space_group": "P4_2/mnm", "lattice_lengths_A": [4.381, 4.381, 2.862], "face": "(100)", "cells_in_the_ending": 1, "outer_planes_before_relaxing": "O, Mn at 0.9 Å, O at 1.7 Å, O at 2.2 Å", "on_the_relaxed_bare_face": "each element's outermost atom lies at a depth of 0.0 Å for O and 0.9 Å for Mn", "space_group_note": "The group is that without the spins. The cell was relaxed in a magnetic order of lower symmetry.", "note": "The lattice lengths are the unstrained crystal's, and the bare levels the strained film's.", "hse06_gap_eV": 1.77, "r2scan_rvv10_gap_without_spin_orbit_coupling_eV": 0.38, "spin_orbit_coupling_included": false, "bare_ionisation_energy_eV": 8.63, "bare_electron_affinity_eV": 6.85}, "fit": "6 cells of MnO₂(100) on 2 of Mg₃Sb₂(10-11), with [001] along [2-1-1-3], in 74.9 Å² and 250 atoms; the film is strained by +2.2% and −2.5% in the plane and +0.1% along its normal", "values": {"valence_offset_eV": -1.4, "conduction_offset_eV": -0.14, "work_of_separation_J_per_m2": 1.9, "shortest_distance_across_A": 1.88, "interface_dipole_eV": 3.48, "alignment": "between types I and II, as the two conduction edges are nearly level"}, "standard_errors": {"valence_offset_eV": 0.2, "conduction_offset_eV": 0.2, "interface_dipole_eV": 0.2}, "definitions": {"valence_offset_eV": "The film's valence edge less the substrate's.", "conduction_offset_eV": "The film's conduction edge less the substrate's.", "work_of_separation_J_per_m2": "The energy to part the interface into two relaxed slabs, with the film still strained.", "shortest_distance_across_A": "The shortest distance between an atom of the substrate and one of the film.", "interface_dipole_eV": "How far joining raises the film's levels against the substrate's, from where a common vacuum level puts them.", "standard_errors": "Rough allowances for tied endings, a field in a slab, charge in r²SCAN's bands or a semimetal's gap on the k-mesh. They aren't statistical, and leave out the method's own error."}, "search": ["the learned potential PET-MAD, with D3's dispersion, relaxed 32 placings, and has a work of separation of 0.95 J/m² for this one", "Mg₃Sb₂ ends, before relaxing and in one cell of its face, in Mg, Sb at 0.7 Å, Mg at 1.0 Å, Sb at 1.4 Å", "MnO₂ ends, before relaxing and in one cell of its face, in O, Mn at 0.9 Å, O at 1.7 Å, O at 2.2 Å", "the potential has no spin, and was given Ge in place of Mn"], "other_endings": [], "bonding": "shortest distance across 1.88 Å (O–Mg, the film's atom first); contacts within 1.17 times their covalent radii and 0.7 Å of both atoms' shortest: O–Mg 8.0 per nm² at 1.88–1.98 Å", "magnetism": ["bulk MnO₂ is antiferromagnetic, with 2.7 µB on Mn, which came lowest from 7 collinear starts in VASP's r²SCAN before it was relaxed, by 5 meV for each magnetic atom; longer and non-collinear orders weren't tried, and the real crystal's may differ", "in our DFT code's spheres, which differ from VASP's, its magnetic atoms nearest the interface have 2.4 to 3.1 µB on Mn, against 2.4 µB on Mn at the bare face; inside the slab they have 2.4 µB on Mn", "MnO₂'s cells are counted as magnetic ones, and its slab's moments needn't cancel", "with spins started as in the bulk, the joined cell has 2.1 µB, and its parts 0.0"], "moments_of_the_structures_atoms_bohr_magnetons": [-0.0, -0.0, -0.0, -0.0, -0.0, -0.0, -0.0, 0.0, -0.0, -0.0, -0.0, -0.0, -0.0, -0.0, -0.0, -0.0, -0.0, -0.0, -0.0, -0.0, -0.0, -0.0, -0.0, -0.01, -0.01, -0.0, -0.02, 0.0, -0.02, -0.01, -0.0, -0.01, 0.0, -0.28, -0.0, -0.0, -0.0, -0.0, -0.0, 0.0, 0.0, -0.0, 0.0, 0.0, -0.0, -0.0, -0.0, -0.0, -0.0, -0.0, -0.0, -0.0, -0.0, -0.0, -0.0, -0.0, -0.0, -0.0, -0.01, -0.0, -0.0, -0.01, -0.0, -0.01, -0.01, -0.0, -0.09, 0.0, -0.13, 0.0, -0.03, -2.39, -0.04, 0.04, 2.36, 0.05, -0.05, -2.36, -0.06, 0.06, 2.36, 0.06, -0.05, -2.36, -0.05, 0.05, 2.36, 0.05, -0.06, -2.36, -0.05, 0.05, 2.38, 0.04, -0.06, -2.31, -0.04, 0.03, 2.95, 0.03, -0.03, -2.39, -0.04, 0.04, 2.36, 0.05, -0.05, -2.36, -0.06, 0.06, 2.36, 0.06, -0.05, -2.36, -0.05, 0.05, 2.36, 0.05, -0.06, -2.36, -0.05, 0.05, 2.38, 0.04, -0.06, -2.3, -0.0, 0.01, 2.35, -0.01, -0.03, -2.39, -0.04, 0.04, 2.36, 0.05, -0.05, -2.36, -0.06, 0.06, 2.36, 0.06, -0.05, -2.36, -0.05, 0.05, 2.36, 0.05, -0.06, -2.36, -0.05, 0.05, 2.38, 0.04, -0.06, -2.31, 0.0, 0.02, 2.37, 0.04, -0.03, -2.39, -0.04, 0.04, 2.36, 0.05, -0.05, -2.37, -0.06, 0.06, 2.36, 0.06, -0.05, -2.36, -0.05, 0.05, 2.36, 0.05, -0.06, -2.36, -0.06, 0.05, 2.37, 0.04, -0.06, -2.27, -0.04, 0.03, 3.06, 0.04, -0.03, -2.39, -0.04, 0.04, 2.36, 0.05, -0.05, -2.37, -0.06, 0.06, 2.36, 0.06, -0.05, -2.36, -0.05, 0.05, 2.36, 0.05, -0.06, -2.36, -0.06, 0.05, 2.37, 0.04, -0.05, -2.27, -0.04, 0.03, 3.05, 0.01, -0.03, -2.39, -0.04, 0.04, 2.36, 0.05, -0.05, -2.36, -0.06, 0.06, 2.36, 0.06, -0.05, -2.36, -0.05, 0.05, 2.36, 0.05, -0.06, -2.36, -0.05, 0.05, 2.38, 0.04, -0.06, -2.31, -0.05, 0.02, 3.08, 0.03], "structure": {"cell_A": [[2.28, 8.214, 0.0], [-9.118, 0.0, 0.0], [0.0, 0.0, 60.48]], "symbols": "Mg Sb Mg Sb Mg Mg Sb Mg Sb Mg Mg Sb Mg Sb Mg Mg Sb Mg Sb Mg Mg Sb Mg Sb Mg Mg Sb Mg Sb Mg Mg Sb Mg Sb Mg Mg Sb Mg Sb Mg Mg Sb Mg Sb Mg Mg Sb Mg Sb Mg Mg Sb Mg Sb Mg Mg Sb Mg Sb Mg Mg Sb Mg Sb Mg Mg Sb Mg Sb Mg O Mn O O Mn O O Mn O O Mn O O Mn O O Mn O O Mn O O Mn O O Mn O O Mn O O Mn O O Mn O O Mn O O Mn O O Mn O O Mn O O Mn O O Mn O O Mn O O Mn O O Mn O O Mn O O Mn O O Mn O O Mn O O Mn O O Mn O O Mn O O Mn O O Mn O O Mn O O Mn O O Mn O O Mn O O Mn O O Mn O O Mn O O Mn O O Mn O O Mn O O Mn O O Mn O O Mn O O Mn O O Mn O O Mn O O Mn O O Mn O O Mn O O Mn O O Mn O O Mn O O Mn O O Mn O O Mn O O Mn O O Mn O O Mn O O Mn O O Mn O", "substrate_atoms": 70, "positions_from_the_learned_potential_A": [[-4.56, 1.53, 7.22], [-2.28, 3.07, 7.58], [-4.56, 5.12, 8.27], [-2.28, 7.11, 8.23], [-2.28, 0.37, 9.06], [-2.28, 3.33, 10.42], [-4.56, 4.88, 11.14], [-2.28, 7.0, 11.35], [-2.28, 0.79, 11.85], [-4.56, 2.31, 12.52], [-4.56, 5.25, 13.91], [-2.28, 6.77, 14.58], [-2.28, 0.62, 14.94], [-4.56, 2.69, 15.31], [-2.28, 4.21, 15.98], [-2.28, 7.15, 17.37], [-2.28, 0.45, 18.04], [-4.56, 2.52, 18.41], [-2.28, 4.59, 18.77], [-4.56, 6.1, 19.44], [-2.28, 0.84, 20.83], [-4.56, 2.35, 21.5], [-2.28, 4.42, 21.87], [-4.56, 6.49, 22.23], [-2.28, 8.0, 22.91], [-4.56, 2.73, 24.29], [-2.29, 4.21, 25.1], [-4.55, 6.35, 25.43], [-4.56, 0.16, 25.62], [-2.36, 1.6, 26.53], [-2.2, 4.95, 27.86], [-4.67, 6.24, 28.34], [-2.98, 7.94, 29.84], [-1.86, 2.3, 29.33], [-4.55, 3.74, 29.62], [-0.0, 1.53, 7.22], [-6.84, 3.07, 7.58], [-0.0, 5.12, 8.27], [-6.84, 7.11, 8.23], [-6.84, 0.37, 9.06], [-6.84, 3.33, 10.42], [-0.0, 4.88, 11.14], [-6.83, 7.0, 11.35], [-6.84, 0.79, 11.85], [0.0, 2.31, 12.52], [-0.0, 5.25, 13.91], [-6.84, 6.77, 14.58], [-6.84, 0.62, 14.94], [-0.0, 2.69, 15.31], [-6.84, 4.21, 15.98], [-6.84, 7.15, 17.37], [-6.84, 0.45, 18.04], [0.0, 2.52, 18.41], [-6.84, 4.59, 18.77], [0.0, 6.1, 19.44], [-6.84, 0.84, 20.83], [0.0, 2.35, 21.5], [-6.84, 4.42, 21.87], [-0.0, 6.49, 22.23], [-6.84, 8.0, 22.91], [-0.0, 2.73, 24.29], [-6.83, 4.28, 24.82], [0.01, 6.37, 25.45], [-0.03, 0.23, 25.66], [-6.82, 1.67, 26.29], [-6.89, 4.66, 27.61], [0.11, 6.34, 28.35], [2.23, 8.14, 29.23], [-6.75, 2.11, 28.97], [0.39, 3.96, 29.95], [-6.13, 3.24, 53.26], [-6.01, 1.72, 52.29], [-4.61, 2.72, 51.51], [-7.15, 2.07, 50.89], [-3.48, 2.34, 50.08], [-4.68, 1.23, 49.22], [-6.38, 3.29, 48.72], [-5.95, 1.66, 47.86], [-4.78, 2.77, 46.98], [-7.25, 2.09, 46.55], [-3.48, 2.35, 45.67], [-4.66, 1.24, 44.79], [-6.37, 3.29, 44.35], [-5.95, 1.66, 43.47], [-4.78, 2.77, 42.59], [-7.25, 2.09, 42.16], [-3.48, 2.35, 41.28], [-4.66, 1.24, 40.4], [-6.37, 3.29, 39.97], [-5.95, 1.66, 39.08], [-4.78, 2.77, 38.2], [-7.25, 2.09, 37.77], [-3.48, 2.35, 36.89], [-4.65, 1.22, 36.02], [-6.44, 3.3, 35.5], [-5.86, 1.68, 34.67], [-4.7, 2.76, 33.83], [-7.05, 2.0, 33.17], [-3.01, 2.15, 31.79], [-4.4, 0.83, 31.31], [-1.19, 4.61, 53.26], [-1.07, 3.09, 52.29], [0.33, 4.09, 51.51], [-2.21, 3.44, 50.89], [-7.66, 3.71, 50.08], [0.26, 2.6, 49.22], [-1.44, 4.65, 48.72], [-1.01, 3.03, 47.86], [0.16, 4.14, 46.98], [-2.31, 3.46, 46.55], [-7.66, 3.72, 45.67], [0.28, 2.61, 44.79], [-1.43, 4.66, 44.35], [-1.01, 3.03, 43.47], [0.16, 4.14, 42.59], [-2.31, 3.46, 42.16], [-7.66, 3.72, 41.28], [0.28, 2.61, 40.4], [-1.43, 4.66, 39.97], [-1.01, 3.03, 39.08], [0.16, 4.14, 38.2], [-2.31, 3.46, 37.77], [-7.66, 3.72, 36.89], [0.24, 2.6, 36.0], [-1.48, 4.66, 35.47], [-1.03, 3.04, 34.66], [0.27, 4.13, 33.88], [-2.09, 3.42, 33.08], [-7.64, 3.7, 32.64], [0.44, 2.63, 31.58], [-6.89, 0.5, 53.26], [-4.49, 7.19, 52.29], [-3.09, 8.2, 51.51], [-5.63, 7.55, 50.89], [-1.96, 7.82, 50.08], [-3.16, 6.7, 49.22], [-7.14, 0.55, 48.72], [-4.43, 7.14, 47.86], [-5.54, 0.04, 46.98], [-5.73, 7.56, 46.55], [-1.96, 7.82, 45.67], [-3.14, 6.71, 44.79], [-7.13, 0.55, 44.35], [-4.43, 7.14, 43.47], [-5.54, 0.04, 42.59], [-5.73, 7.56, 42.16], [-1.96, 7.82, 41.28], [-3.14, 6.71, 40.4], [-7.13, 0.55, 39.97], [-4.43, 7.14, 39.08], [-5.54, 0.04, 38.2], [-5.73, 7.56, 37.77], [-1.96, 7.82, 36.89], [-3.14, 6.7, 36.0], [-7.14, 0.57, 35.47], [-4.43, 7.14, 34.71], [-3.18, 8.21, 33.83], [-5.57, 7.52, 33.18], [-1.96, 7.77, 32.59], [-2.89, 6.58, 31.47], [-1.95, 1.87, 53.26], [-1.83, 0.35, 52.29], [-0.43, 1.35, 51.51], [-2.97, 0.71, 50.89], [-8.42, 0.97, 50.08], [1.78, 8.07, 49.22], [-2.2, 1.92, 48.72], [-1.77, 0.29, 47.86], [-0.6, 1.4, 46.98], [-3.07, 0.72, 46.55], [-8.42, 0.98, 45.67], [1.8, 8.08, 44.79], [-2.19, 1.92, 44.35], [-1.77, 0.29, 43.47], [-0.6, 1.4, 42.59], [-3.07, 0.72, 42.16], [-8.42, 0.98, 41.28], [1.8, 8.08, 40.4], [-2.19, 1.92, 39.97], [-1.77, 0.29, 39.08], [-0.6, 1.4, 38.2], [-3.07, 0.72, 37.77], [-8.42, 0.98, 36.89], [1.79, 8.07, 35.98], [-2.23, 1.92, 35.45], [-1.76, 0.3, 34.66], [-0.52, 1.39, 33.78], [-2.85, 0.63, 33.14], [-8.46, 1.0, 32.47], [2.14, 7.97, 31.33], [-5.37, 5.98, 53.26], [-5.25, 4.46, 52.29], [-3.85, 5.46, 51.51], [-6.39, 4.81, 50.89], [-2.72, 5.08, 50.08], [-3.92, 3.97, 49.22], [-5.62, 6.02, 48.72], [-5.19, 4.4, 47.86], [-4.02, 5.51, 46.98], [-6.49, 4.83, 46.55], [-2.72, 5.08, 45.67], [-3.9, 3.98, 44.79], [-5.61, 6.03, 44.35], [-5.19, 4.4, 43.47], [-4.02, 5.51, 42.59], [-6.49, 4.83, 42.16], [-2.72, 5.08, 41.28], [-3.9, 3.98, 40.4], [-5.61, 6.03, 39.97], [-5.19, 4.4, 39.08], [-4.02, 5.51, 38.2], [-6.49, 4.83, 37.77], [-2.72, 5.08, 36.89], [-3.9, 3.97, 36.02], [-5.64, 6.0, 35.48], [-5.13, 4.32, 34.68], [-3.94, 5.5, 33.83], [-6.29, 4.8, 33.21], [-2.84, 5.03, 32.49], [-3.83, 3.9, 31.46], [-0.43, 7.35, 53.26], [-0.31, 5.82, 52.29], [1.09, 6.83, 51.51], [-1.45, 6.18, 50.89], [-6.9, 6.45, 50.08], [1.02, 5.34, 49.22], [-0.68, 7.39, 48.72], [-0.25, 5.77, 47.86], [0.92, 6.88, 46.98], [-1.55, 6.2, 46.55], [-6.9, 6.45, 45.67], [1.04, 5.34, 44.79], [-0.67, 7.4, 44.35], [-0.25, 5.77, 43.47], [0.92, 6.88, 42.59], [-1.55, 6.2, 42.16], [-6.9, 6.45, 41.28], [1.04, 5.34, 40.4], [-0.67, 7.4, 39.97], [-0.25, 5.77, 39.08], [0.92, 6.88, 38.2], [-1.55, 6.2, 37.77], [-6.9, 6.45, 36.89], [1.02, 5.36, 36.01], [-0.7, 7.4, 35.45], [-0.23, 5.77, 34.7], [1.01, 6.85, 33.77], [-1.38, 6.1, 33.22], [-6.94, 6.44, 32.46], [1.29, 5.15, 31.47]], "relaxed_positions_A": [[-4.56, 1.53, 7.22], [-2.28, 3.07, 7.58], [-4.56, 5.12, 8.27], [-2.28, 7.11, 8.23], [-2.28, 0.37, 9.06], [-2.28, 3.33, 10.42], [-4.56, 4.88, 11.14], [-2.28, 7.0, 11.35], [-2.28, 0.79, 11.85], [-4.56, 2.31, 12.52], [-4.56, 5.25, 13.91], [-2.28, 6.77, 14.58], [-2.28, 0.62, 14.94], [-4.56, 2.69, 15.31], [-2.28, 4.21, 15.98], [-2.28, 7.15, 17.37], [-2.28, 0.45, 18.04], [-4.56, 2.52, 18.41], [-2.28, 4.59, 18.77], [-4.56, 6.1, 19.44], [-2.28, 0.84, 20.83], [-4.56, 2.35, 21.5], [-2.28, 4.42, 21.87], [-4.56, 6.49, 22.23], [-2.28, 8.0, 22.91], [-4.56, 2.73, 24.29], [-2.29, 4.27, 24.96], [-4.57, 6.35, 25.47], [-4.55, 0.19, 25.69], [-2.31, 1.72, 26.49], [-2.25, 4.95, 27.78], [-4.64, 6.26, 28.41], [-3.31, 8.17, 30.31], [-1.88, 2.44, 29.18], [-4.68, 3.75, 29.91], [-0.0, 1.53, 7.22], [-6.84, 3.07, 7.58], [-0.0, 5.12, 8.27], [-6.84, 7.11, 8.23], [-6.84, 0.37, 9.06], [-6.84, 3.33, 10.42], [-0.0, 4.88, 11.14], [-6.83, 7.0, 11.35], [-6.84, 0.79, 11.85], [0.0, 2.31, 12.52], [0.0, 5.25, 13.91], [-6.84, 6.77, 14.58], [-6.84, 0.62, 14.94], [0.0, 2.69, 15.31], [-6.84, 4.21, 15.98], [-6.84, 7.15, 17.37], [-6.84, 0.45, 18.04], [0.0, 2.52, 18.41], [-6.84, 4.59, 18.77], [0.0, 6.1, 19.44], [-6.84, 0.84, 20.83], [0.0, 2.35, 21.5], [-6.84, 4.42, 21.87], [0.0, 6.49, 22.23], [-6.84, 8.0, 22.91], [0.0, 2.73, 24.29], [-6.83, 4.25, 24.88], [-0.01, 6.3, 25.33], [-0.06, 0.17, 25.67], [-6.87, 1.64, 26.3], [-6.9, 4.76, 27.68], [0.04, 6.44, 28.3], [2.13, 8.15, 29.43], [-6.95, 2.21, 29.0], [0.18, 4.11, 30.33], [-6.02, 3.27, 53.28], [-5.9, 1.75, 52.3], [-4.5, 2.75, 51.53], [-7.04, 2.1, 50.91], [-3.36, 2.37, 50.09], [-4.56, 1.26, 49.24], [-6.27, 3.31, 48.74], [-5.84, 1.69, 47.88], [-4.67, 2.8, 46.99], [-7.14, 2.12, 46.56], [-3.37, 2.38, 45.68], [-4.54, 1.27, 44.8], [-6.25, 3.32, 44.37], [-5.84, 1.69, 43.49], [-4.67, 2.8, 42.61], [-7.14, 2.12, 42.17], [-3.37, 2.38, 41.29], [-4.54, 1.27, 40.41], [-6.25, 3.32, 39.98], [-5.84, 1.69, 39.1], [-4.67, 2.8, 38.22], [-7.14, 2.12, 37.79], [-3.37, 2.38, 36.91], [-4.58, 1.25, 36.07], [-6.31, 3.3, 35.55], [-5.82, 1.7, 34.74], [-4.58, 2.79, 33.91], [-6.95, 2.07, 33.29], [-3.35, 2.32, 32.48], [-4.42, 1.04, 31.47], [-1.08, 4.64, 53.28], [-0.96, 3.12, 52.3], [0.44, 4.12, 51.53], [-2.1, 3.47, 50.91], [-7.54, 3.74, 50.09], [0.38, 2.63, 49.24], [-1.33, 4.68, 48.74], [-0.9, 3.06, 47.88], [0.27, 4.17, 46.99], [-2.2, 3.49, 46.56], [-7.55, 3.75, 45.68], [0.39, 2.64, 44.8], [-1.32, 4.69, 44.37], [-0.9, 3.06, 43.49], [0.27, 4.17, 42.61], [-2.2, 3.49, 42.17], [-7.55, 3.75, 41.29], [0.39, 2.64, 40.41], [-1.32, 4.69, 39.98], [-0.9, 3.06, 39.1], [0.27, 4.17, 38.22], [-2.2, 3.49, 37.79], [-7.55, 3.75, 36.91], [0.35, 2.62, 36.05], [-1.38, 4.68, 35.53], [-0.92, 3.02, 34.71], [0.35, 4.17, 33.89], [-2.02, 3.42, 33.2], [-7.55, 3.72, 32.69], [0.56, 2.64, 31.58], [-6.78, 0.53, 53.28], [-4.38, 7.22, 52.3], [-2.98, 8.23, 51.53], [-5.52, 7.58, 50.91], [-1.84, 7.85, 50.09], [-3.04, 6.73, 49.24], [-7.03, 0.58, 48.74], [-4.32, 7.17, 47.88], [-5.43, 0.06, 46.99], [-5.62, 7.59, 46.56], [-1.85, 7.85, 45.68], [-3.03, 6.74, 44.8], [-7.01, 0.58, 44.37], [-4.32, 7.17, 43.49], [-5.43, 0.06, 42.61], [-5.62, 7.59, 42.17], [-1.85, 7.85, 41.29], [-3.03, 6.74, 40.41], [-7.01, 0.58, 39.98], [-4.32, 7.17, 39.1], [-5.43, 0.06, 38.22], [-5.62, 7.59, 37.79], [-1.85, 7.85, 36.91], [-3.07, 6.73, 36.06], [-7.07, 0.57, 35.54], [-4.33, 7.14, 34.72], [-3.05, 8.27, 33.88], [-5.43, 7.54, 33.23], [-1.85, 7.81, 32.64], [-2.82, 6.71, 31.49], [-1.84, 1.9, 53.28], [-1.72, 0.38, 52.3], [-0.32, 1.38, 51.53], [-2.86, 0.73, 50.91], [-8.3, 1.0, 50.09], [1.9, 8.1, 49.24], [-2.09, 1.95, 48.74], [-1.66, 0.32, 47.88], [-0.49, 1.43, 46.99], [-2.96, 0.75, 46.56], [-8.31, 1.01, 45.68], [1.91, 8.11, 44.8], [-2.08, 1.95, 44.37], [-1.66, 0.32, 43.49], [-0.49, 1.43, 42.61], [-2.96, 0.75, 42.17], [-8.31, 1.01, 41.29], [1.91, 8.11, 40.41], [-2.08, 1.95, 39.98], [-1.66, 0.32, 39.1], [-0.49, 1.43, 38.22], [-2.96, 0.75, 37.79], [-8.31, 1.01, 36.91], [1.88, 8.1, 36.06], [-2.15, 1.94, 35.54], [-1.63, 0.3, 34.71], [-0.44, 1.43, 33.9], [-2.78, 0.68, 33.25], [-8.27, 0.98, 32.49], [2.26, 7.97, 31.32], [-5.26, 6.01, 53.28], [-5.14, 4.48, 52.3], [-3.74, 5.49, 51.53], [-6.28, 4.84, 50.91], [-2.6, 5.11, 50.09], [-3.8, 4.0, 49.24], [-5.51, 6.05, 48.74], [-5.08, 4.43, 47.88], [-3.91, 5.54, 46.99], [-6.38, 4.86, 46.56], [-2.61, 5.11, 45.68], [-3.78, 4.01, 44.8], [-5.49, 6.06, 44.37], [-5.08, 4.43, 43.49], [-3.91, 5.54, 42.61], [-6.38, 4.86, 42.17], [-2.61, 5.11, 41.29], [-3.78, 4.01, 40.41], [-5.49, 6.06, 39.98], [-5.08, 4.43, 39.1], [-3.91, 5.54, 38.22], [-6.38, 4.86, 37.79], [-2.61, 5.11, 36.91], [-3.82, 3.99, 36.07], [-5.56, 6.05, 35.55], [-5.05, 4.41, 34.72], [-3.86, 5.55, 33.91], [-6.19, 4.79, 33.28], [-2.62, 5.08, 32.5], [-3.72, 3.9, 31.51], [-0.32, 7.38, 53.28], [-0.2, 5.85, 52.3], [1.2, 6.86, 51.53], [-1.34, 6.21, 50.91], [-6.78, 6.48, 50.09], [1.14, 5.36, 49.24], [-0.57, 7.42, 48.74], [-0.14, 5.8, 47.88], [1.03, 6.91, 46.99], [-1.44, 6.23, 46.56], [-6.79, 6.48, 45.68], [1.15, 5.37, 44.8], [-0.56, 7.43, 44.37], [-0.14, 5.8, 43.49], [1.03, 6.91, 42.61], [-1.44, 6.23, 42.17], [-6.79, 6.48, 41.29], [1.15, 5.37, 40.41], [-0.56, 7.43, 39.98], [-0.14, 5.8, 39.1], [1.03, 6.91, 38.22], [-1.44, 6.23, 37.79], [-6.79, 6.48, 36.91], [1.11, 5.36, 36.06], [-0.62, 7.42, 35.55], [-0.13, 5.82, 34.73], [1.09, 6.91, 33.89], [-1.27, 6.17, 33.26], [-6.73, 6.44, 32.45], [1.34, 5.15, 31.49]], "largest_force_eV_per_A": 0.058}, "notes_on_the_results": {"warnings": ["In r²SCAN's narrower gaps the two crystals' bands overlap, so charge that passes between them may make the offsets too small.", "The joined cell has rearranged, moving an atom of Mg in Mg₃Sb₂ by 1.8 Å, and another search could end elsewhere.", "The crystals have begun to react or mix, and the values include that. These atoms have lost at least half of their shortest bonds to their own crystal, and are bonded to the other: 1 Mg of Mg₃Sb₂ (from Sb to O)."]}, "run_times": ["structure search with the learned potential PET-MAD and D3 (250 atoms): 728 s on 16 vCPUs (AMD EPYC).", "r²SCAN+rVV10 potentials and edges of a bulk crystal in our DFT code, 2 runs (5 to 6 atoms): 7 to 9 s each on 16 vCPUs (AMD EPYC).", "HSE06 band edges of a bulk crystal in our DFT code, 2 runs (5 to 6 atoms): 8 to 12 s each on 16 vCPUs (AMD EPYC).", "r²SCAN+rVV10 relaxation of a slab in our DFT code, 4 runs (70 to 250 atoms): 84 to 3,963 s each on 16 vCPUs (AMD EPYC, Intel Xeon).", "r²SCAN+rVV10 single point of a slab in our DFT code (250 atoms): 611 s on 60 vCPUs (Intel Xeon).", "r²SCAN+rVV10 single point of a slab in our DFT code, 2 runs (70 to 180 atoms): 66 to 226 s each on 16 vCPUs (AMD EPYC)."]}